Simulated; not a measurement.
{"what": "One Ar atom of 50 eV hits a rearranged form of amorphous Si₃N₄ with NH₂ and NH, at 30° from the normal, as an ion from a plasma would", "aimed_at": "point 1 of an evenly scattered sequence, travelling at 198° from the x axis", "series": "Other records change one of the energy, the projectile, the angle, the aim and the surface.", "method": "Born–Oppenheimer dynamics on r²SCAN forces from plane-wave PAW DFT in VASP, at a cutoff of 400 eV, with the PAW files Si_GW, N_GW_new, H_GW and Ar_GW, the Γ point, Gaussian smearing of 0.08 eV and no dipole correction. Our script moved the atoms by velocity Verlet, with a varying time step. The slab was relaxed in r²SCAN, to forces of 0.04 eV/Å, and starts at rest, with no thermal or zero-point motion. The Ar arrives as a neutral atom with 50 eV far from the surface, and stands for an ion that has been neutralised on its way in. The atoms at the slab's back are on weak springs, with friction and a mass of at least 16 daltons, so that they take up the shock as a deep solid would. Atoms over 6.1 Å to the side of the first contact have a weaker friction, which takes up what would have spread sideways, unless the projectile has touched them or they're off their sites. Spin-polarised states are tried as atoms come loose. They're also tried every 70 steps while a bond is broken. Up to 32 more trials come every four steps while a recoil of B, C, N, O, S, Se, Mo or W that has been torn from its bonds has no moment, or has come back with a high spin (when a lower one is tried), and up to 20 of them every ten steps while a bond is broken and there's no spin. A torn recoil counts as loose. If a trial's state is lower, and the atom or group that gains the moment is loose, that gets the difference back as motion, having been pulled back by too high a state. Otherwise the difference is lost. Whatever comes clear of the slab is taken out of the cell, and its energy is corrected for the rest of its way by calculating it and the slab apart. The run ends 60 fs after the last atom had 1 eV or was on its way out, or at a limit of time or steps. It goes on for up to 510 fs after the hardest collision while a halogen, or a projectile heavier than He, is driven in and most of the energy is potential, since it may then rebound. If a bond has changed, an atom other than H is over 2 Å from its place, or the slab has gained or lost an atom, it's then relaxed with its back held, which is a sudden quench.", "surface": "The slab was cut from a glass that learned NEP potentials quenched from the melt, and that r²SCAN+rVV10 relaxed to zero stress. Its lower part is held, and the cut bonds there are capped with H. The learned PET-MAD-S 1.6 annealed both the glass and the slab's top, and r²SCAN+rVV10 then chose among several forms. This is one patch of 1.2 nm² of one glass, whose sites differ from each other and from other patches'. Its top has tetrahedra that share an edge, which may be unusually reactive. All that, and any count in its name, describes the surface as it was first made. A further search with nothing added, on learned potentials and then in DFT, found a rearranged form, which is the start here. Its energy against the first, in eV a cell, is -0.89 in r²SCAN+rVV10, -1.07 in RPBE and -0.80 in rev-vdW-DF2. Back bonds broken: 3 Si–N. New ones: 2 Si–N. It has 2 more NH and 1 fewer NH₂. Pairs of tetrahedra that share an edge, which may be unusually reactive: 6, against 5 at first. A real surface needn't have this form. For this impact it was repeated sideways, to 2 times the area. The cell is Si₆₂N₉₂H₅₆, over 233 Å², and 10.2 Å thick. Here only 54 atoms count as its back, and the rest are free.", "known_errors": "This is one trajectory, and no yield or mean. The first collision changes smoothly with the aim and the energy, but what leaves and what damage stays can change wholly with a shift of a few tenths of an Å, as a real surface's vibrations would bring. The surface is undamaged, where one under a plasma is soon disordered. The electrons stay in their ground state, so an ion's neutralisation energy and any heating of the electrons are left out. Along the part of its path that lies no more than 1 Å outside the slab, Lindhard and Scharff's formula puts the projectile's loss to them at 3.5 eV (7% of its energy), which is only a rough guide for so slow an atom, and ignores the slab's gap, which should lessen it. The usual cells' sizes and frictions were tested with the learned potential NEP89 and a ZBL repulsion, on 780 impacts of Ar at 25 to 75 eV on 13 surfaces, against cells of about 800 to 1,500 atoms, which for the amorphous ones were wider but no deeper. The projectile's fate was the same in 97%, and the energy that it kept differed by a mean 0.4% of the impact's. Where either cell lost an atom off its top, both lost as many in about 70%. The counts of broken bonds differed by 28% of their mean. This sort of impact hasn't been checked against measurements.", "depths": "Depths count down from the host's top, which is the highest atom of its own elements in the slab at rest, outside any loose molecule, and are negative above that. Bonds are judged by distance.", "first_atoms_near_the_line_of_flight_in_r²SCAN": [{"atom": "H", "depth_Å": 0.88, "off_the_line_by_Å": 1.89, "bonded_to": "1 N", "its_shortest_bond_Å": 1.02, "Bader_charge_e": 0.46}, {"atom": "N", "depth_Å": 4.13, "off_the_line_by_Å": 0.54, "bonded_to": "3 Si", "its_shortest_bond_Å": 1.71, "Bader_charge_e": -2.31}, {"atom": "Si", "depth_Å": 3.06, "off_the_line_by_Å": 1.5, "bonded_to": "4 N", "its_shortest_bond_Å": 1.74, "Bader_charge_e": 3.07}, {"atom": "Si", "depth_Å": 4.63, "off_the_line_by_Å": 1.64, "bonded_to": "4 N", "its_shortest_bond_Å": 1.69, "Bader_charge_e": 3.09}], "outcome_in_r²SCAN": "The Ar hasn't left by the end, when it's 5.1 Å beneath the host's top, with 0.7 eV of kinetic energy. Once relaxed it lies 4.8 Å beneath the host's top, 2.58 Å from the nearest N. Nothing leaves within 318 fs. Once relaxed, atoms of the slab that have moved by over 1 Å: 3 Si, 11 N and 9 H (the deepest began 5.7 Å beneath the host's top), of which 2 took a like atom's place (2 with no change of bonds, as when a group turns). The furthest move is 3.17 Å. Bonds between its remaining atoms that are broken: 7 Si–N. New ones: 8 Si–N (1.68 to 2.06 Å).", "the_trajectory_in_r²SCAN": {"fs": 318, "steps": 236, "the_projectile's_greatest_depth_Å": 5.83, "its_closest_approaches_Å": {"H": 1.99, "N": 1.53, "Si": 1.73}, "falls_to_a_lower_electronic_state": ["0.35 eV at 46 fs"], "greatest_kinetic_energy_of_one_of_the_slab's_atoms_eV": {"Si": {"in_the_trajectory": 3.67, "from_a_head-on_collision_of_two_free_atoms": 48.48}, "N": {"in_the_trajectory": 14.16, "from_a_head-on_collision_of_two_free_atoms": 38.44}, "H": {"in_the_trajectory": 0.45, "from_a_head-on_collision_of_two_free_atoms": 4.8}}, "where_the_energy_is_at_the_end_eV": {"the_motion_of_all_that_left": 0.0, "the_motion_of_all_that_stayed": 9.29, "potential_energy": 12.95, "taken_up_by_friction": 27.72, "lost_in_changes_of_electronic_state": 0.35, "lost_by_the_total's_error": -0.31}, "some_steps": {"columns": ["fs", "the projectile's depth, Å", "its kinetic energy, eV", "its nearest atom, Å", "the slab's kinetic energy, eV", "the potential energy, eV"], "rows": [[0.8, -0.6, 50.02, "H 3.26", 0.0, -0.02], [5.0, -0.04, 50.04, "H 2.86", 0.0, -0.04], [9.2, 0.52, 50.0, "H 2.42", 0.0, -0.01], [13.4, 1.09, 49.73, "H 2.10", 0.01, 0.24], [17.6, 1.65, 48.77, "H 2.00", 0.05, 1.14], [21.8, 2.21, 45.67, "H 2.18", 0.21, 4.06], [26.1, 2.75, 35.84, "N 1.71", 1.26, 12.86], [28.9, 3.05, 25.66, "N 1.54", 4.66, 19.68], [51.0, 4.4, 7.9, "Si 2.37", 17.01, 24.57], [88.3, 5.77, 2.71, "N 2.25", 11.19, 28.15], [198.5, 4.62, 0.35, "N 2.26", 10.42, 20.5], [295.7, 5.3, 0.14, "Si 2.52", 9.1, 14.48]]}}, "the_hardest_collision": {"about": "The step with the greatest force on the projectile, before anything had left. Its potential energy counts from the slab at rest and the projectile far away, and is a single point in each method on r²SCAN's structures.", "fs": 28.9, "depth_Å": 3.05, "nearest_atom": "N", "distance_Å": 1.54, "r²SCAN_force_eV_per_Å": 33.3, "the_projectile's_kinetic_energy_eV": 25.66, "potential_energy_eV": {"r²SCAN": 19.67, "r²SCAN+rVV10": 19.44, "PBEsol": 18.48, "RPBE": 20.13}, "the_methods'_spread": "1.65 eV, which is 3% of the impact's energy"}, "afterwards": {"about": "The slab was relaxed in r²SCAN to forces of 0.06 eV/Å, which can leave a few tenths of an eV of strain. The lasting energy is that of this slab over the untouched slab's and the free projectile's. The other methods' are single points on r²SCAN's structures. Each atom's places are those of its periodic image that began nearest the first contact, which needn't be the one that was pushed.", "lasting_energy_eV (negative is downhill)": {"r²SCAN": 8.96, "r²SCAN+rVV10": 8.86, "PBEsol": 8.07, "RPBE": 8.3}, "methods_on_its_sign": "they agree", "starting_places_with_no_like_atom_within_1_Å": "3 Si, 11 N and 7 H", "the_projectile's_place": "-5.27 -1.55 -4.76", "the_furthest_moves_of_over_1_Å": ["N from -3.81 -0.68 -4.13 to -6.27 0.90 -5.36", "H from -4.10 -1.17 -0.88 to -5.31 -2.54 0.00", "H from -0.08 3.54 -2.60 to -1.53 2.76 -1.95", "H from -5.41 -0.27 -1.33 to -6.11 -1.05 0.09", "N from -7.10 0.04 -5.71 to -8.57 -0.16 -4.82", "H from -5.47 -3.31 -0.24 to -6.81 -4.39 -0.17", "H from -7.47 -2.44 -1.13 to -9.08 -2.81 -1.04", "N from -5.76 0.96 -3.67 to -6.29 -0.05 -2.55", "N from -3.11 1.97 -3.31 to -3.37 0.65 -4.15", "Si from -4.75 -1.75 -3.06 to -5.84 -1.76 -2.16"]}, "starting_structure": {"about": "36 atoms at and beneath the first contact, relaxed in r²SCAN. All places are in Cartesian Å, with x and y from the aim, and z from the host's top. The line of flight crosses x = y = 0 at z = 2.73.", "cell": [[-10.136, 10.854, 0.0], [-11.321, -10.854, 0.0], [0.0, 0.0, 24.2]], "r²SCAN_gap_on_these_k-points_eV": 4.22, "atoms": ["H -4.95 1.88 -0.78", "H -4.10 -1.17 -0.88", "H 0.13 2.11 -1.05", "H 3.26 -2.44 -1.13", "H -5.41 -0.27 -1.33", "H 2.00 -3.48 -1.36", "N 1.08 2.17 -1.40", "N -4.95 -1.18 -1.43", "N -5.15 2.61 -1.45", "Si 2.13 3.57 -1.51", "N 2.59 -2.79 -1.81", "H 0.64 -5.15 -2.11", "H 2.24 -0.89 -2.41", "Si -4.01 3.30 -2.51", "H -0.08 3.54 -2.60", "N -1.04 3.28 -2.77", "N -3.98 -3.28 -2.81", "Si 1.78 1.47 -2.84", "N 2.47 -0.06 -2.98", "Si -4.75 -1.75 -3.06", "H -0.92 -2.07 -3.08", "N -1.64 -4.79 -3.13", "N -3.11 1.97 -3.31", "Si -2.58 -3.54 -3.79", "H -0.87 -4.95 -3.80", "Si -1.45 1.96 -3.83", "N -1.51 -2.26 -3.88", "N -3.81 -0.68 -4.13", "N -1.09 0.29 -4.20", "N 0.97 1.69 -4.34", "Si -4.18 1.04 -4.34", "Si -2.19 -0.91 -4.63", "Si 0.33 0.25 -5.21", "N -1.15 2.70 -5.42", "N 1.17 -1.24 -5.55", "N -2.30 -1.11 -6.35"]}, "run_times": ["r²SCAN relaxation in VASP (210 atoms): 3,428 s on 32 vCPUs (Intel Xeon).", "single points of a free atom or molecule in VASP, in several spin states (r²SCAN) (1 atoms): 32 s on 16 vCPUs (AMD EPYC).", "a leg of a r²SCAN trajectory in VASP, 7 runs (211 atoms): 3,016 to 7,595 s each on 32 vCPUs (AMD EPYC, Intel Xeon).", "r²SCAN relaxation in VASP, after an impact (211 atoms): 5,174 s on 32 vCPUs (AMD EPYC).", "single points in VASP (r²SCAN, r²SCAN+rVV10, PBEsol, RPBE), 3 runs (210 to 211 atoms): 425 to 690 s each on 32 vCPUs (AMD EPYC, Intel Xeon).", "single points of a free atom or molecule in VASP, in several spin states (r²SCAN, r²SCAN+rVV10, PBEsol, RPBE) (1 atoms): 54 s on 16 vCPUs (AMD EPYC).", "r²SCAN single point in VASP, with Bader's charges by critic2 (210 atoms): 296 s on 32 vCPUs (AMD EPYC)."]}